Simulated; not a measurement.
{"formula": "La3ScSb5", "space_group": "P6_3/mcm", "property": "Bader charges", "method": {"name": "r²SCAN+rVV10, with Bader's analysis of the density", "program": "our DFT code", "known_error": "In our tests on over 100 crystals, our DFT code's and VASP's mean charges of an element differed by 0.01 e in the median, and by about 0.3 e at most, in perchlorates, where our DFT code's match a calculation with all the electrons."}, "notes": ["Sites are numbered by element in the order of the structure's list, and are given only where an element's atoms differ by 0.05 e or more.", "A Bader charge is not an oxidation state: in a salt it's usually smaller, and in an alloy it also counts how the atoms share the space.", "Our own script averages the atoms' charges, and gives any maximum of the density on a bond between two like atoms of a non-metal or metalloid to those atoms.", "Electrons between the atoms, as in an electride, count as an atom's unless the density has a maximum there.", "The values leave out spin–orbit coupling."], "values": {"mean_charges_e": {"La": 1.49, "Sc": 1.5, "Sb": -1.2}, "charges_of_unlike_sites_e": {"Sb1": -0.97, "Sb2": -1.35}, "mean_basin_volumes_Å3": {"La": 23.1, "Sc": 11.9, "Sb": 35.0}}, "structure": {"cell": {"a": 9.616, "c": 6.398}, "sites": [["La", "6g", 0.3818, 0, 0.25], ["Sc", "2b", 0, 0, 0], ["Sb", "4d", "1/3", "2/3", 0], ["Sb", "6g", 0.7432, 0, 0.25]], "relaxed_in": "r²SCAN+rVV10", "starting_structure": "a guess, made by putting other elements into another crystal's structure, and relaxing or resizing it with learned potentials"}, "ground_state": {"method": "r²SCAN+rVV10", "program": "our DFT code", "energy_above_hull_meV_per_atom": 0, "magnetic_order": "none"}, "run_times": {"this_property": ["Our DFT code, r²SCAN+rVV10 single point with Bader charges (18 atoms, 216 k-points): 19 s on 16 vCPUs (Intel Xeon)."]}}